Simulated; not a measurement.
{"series": "Pairs of P on a site of C with a defect on a site of C in 4H-SiC, at the charge +2", "what_changes": "the partner", "about": "These values are gathered from the members' own records, and the series may have further members that aren't given here. A pair of members is compared in the methods that have both. The methods disagree on it if two put it in opposite orders, each by more than any stated margin, and it's otherwise too close to tell if one is within that margin. Signs are counted likewise. A percentage is null where the mean size is within the margin. Agreement between methods doesn't show that they're right.", "quantities": [{"quantity": "the relaxation volume with the Fermi level tied to the conduction band's edge, in Å³", "methods_and_checks": ["Plane-wave PAW DFT, from supercells' stresses, with each method on its own lattice. Against measurements, and as a share of their mean size, HSE06 missed the volumes of 12 dopants in Si, Ge, GaAs and diamond by 20% on average, the pressure shifts of 16 levels in Si, Ge, GaAs and InP by 19%, and the traceless dipoles of 6 defects in Si and diamond by 26%, with every clear sign right. Most of those levels' shifts are largely the band's own. No other host was checked, and so no oxide or nitride."], "members": [{"member": "F on a site of C", "HSE06": 15.6, "DD-r²SCAN": 15.9, "r²SCAN": 16.2}, {"member": "N on a site of C", "note": "In the search this pair lay above its separated parts at every Fermi level, so it isn't bound, and would last only while they can't move.", "HSE06": 9.6, "DD-r²SCAN": 9.9, "r²SCAN": 10.0}, {"member": "a vacancy of C", "HSE06": 10.6, "DD-r²SCAN": 11.1, "r²SCAN": 11.2}], "agreement": {"margin": 0.7, "all methods": {"on_each_member's_sign": {"agree": 3, "disagree": 0}, "on_each_pair's_order": {"agree": 3, "disagree": 0}}, "DD-r²SCAN against HSE06": {"on_each_member's_sign": {"agree": 3, "disagree": 0}, "on_each_pair's_order": {"agree": 3, "disagree": 0}, "mean_difference": 0.367, "mean_absolute_difference_as_percent_of_the_mean_size": 3.1, "mean_absolute_difference_in_changes_between_members_as_percent_of_their_mean_size": 3.3}, "r²SCAN against HSE06": {"on_each_member's_sign": {"agree": 3, "disagree": 0}, "on_each_pair's_order": {"agree": 3, "disagree": 0}, "mean_difference": 0.533, "mean_absolute_difference_as_percent_of_the_mean_size": 4.5, "mean_absolute_difference_in_changes_between_members_as_percent_of_their_mean_size": 3.3}}}]}